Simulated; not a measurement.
{"series": "Substitutional S at the basal ⟨a⟩ edge dislocation in hcp elements", "what_changes": "the host", "about": "These values are gathered from the members' own records, and the series may have further members that aren't given here. A pair of members is compared in the methods that have both. The methods disagree on it if two put it in opposite orders, each by more than any stated margin, and it's otherwise too close to tell if one is within that margin. Signs are counted likewise. A percentage is null where the mean size is within the margin. Agreement between methods doesn't show that they're right.", "quantities": [{"quantity": "the binding energy at the best place found, in eV (positive for attraction)", "methods_and_checks": ["Plane-wave PAW DFT, on periodic arrays of dislocations 1 to 4 nm apart. PBEsol relaxed the structures, or RPBE those of Fe, Co and Ni, and the other methods are single points. This kind of calculation narrowly missed its check against measurements. r²SCAN gave 9 of 13 bindings within a factor of 1.5 (median error 18%), while H in Al, N in Fe, O in Ta and Ag in Al were 36 to 70% too weak. Differences between like cases had 13 of 16 signs right, but a median error of 53%, where 50% was allowed. That covers only the hosts Al, Fe, Ni, Cu, Ag, Ta and W."], "members": [{"member": "Co", "note": "Its record lists doubts.", "r²SCAN": 0.06}, {"member": "Ru"}]}]}